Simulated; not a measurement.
{"reaction": "SiH2I2 + Si(CH3)3(N(CH3)2) → SiH2IN(CH3)2 + SiI(CH3)3", "what": "Exchange of ligands in the gas: I on Si changes places with N(CH3)2 on the Si of Si(CH3)3(N(CH3)2).", "about": "One reaction of two uncharged molecules in the gas. The first is a precursor for atomic layer or chemical vapour deposition, a fragment of one or the product of its earlier exchanges, and the other a co-reactant, etchant, by-product or radical that it may meet. Such reactions run where doses overlap, and are only analogues of those on a surface. The reaction was listed by rule, so the same pair may react faster in another way, and its molecules may never have been made. Each is taken as a monomer, though some, such as BH3 and many of Al's, dimerise. Formulas show which atoms are joined, and no multiple bonds.", "method": {"program": "PySCF 2.15.1, in Gaussian basis sets with density fitting. Elements beyond Kr have scalar-relativistic core potentials, and lighter ones no relativity.", "search": "The learned potential OrbMol-v2 searched each molecule's shapes, conformers and spins. It sought the path from random guesses with the bonds half made, and by drawing the free molecules together, and followed each saddle down on both sides. Isomers of one complex are taken to interconvert freely.", "structures": "The lowest few forms of each molecule and the lowest path's saddles were relaxed in ωB97X-D3(BJ), in def2-TZVP with def2-SVP on C and H. So were that path's intermediates, and the reactants' complex and the deepest one where the potential binds them by over 34 kJ/mol, in one whole spin. That functional also gave the harmonic vibrations (by finite differences), the dipoles, the Mayer bond orders and the Hirshfeld charges, whose free atoms are spherical, spin-restricted Hartree–Fock ones.", "energies": "Single points on those structures in def2-TZVPD, with no counterpoise correction. ωB97M-V is the main method, and each molecule has the spin that is lowest in it. Open shells are unrestricted, and so is a singlet saddle, pair's complex or molecule with a partly filled d shell, where ωB97X-D3(BJ) finds that lower. Those states were tested for stability only in that functional, from which the others start. The d⁰ molecules of Cr, Ru and Os were tested too, unless a doubt says otherwise, but are taken as open shells only where all four functionals prefer that by 8 kJ/mol or more, since exact exchange favours it. Other singlet molecules are restricted and untested. r²SCAN has no exact exchange, and usually puts barriers too low. Spin–orbit coupling is left out, but for the levels of free O, OH and halogen atoms, which are from separate first-order PBE0 runs in our DFT code.", "CCSD(T)": "On restricted Hartree–Fock orbitals with a frozen core, in def2-TZVPP, plus MP2's change on going to def2-QZVPP. It isn't extrapolated to a complete basis. Transition metals' outer s and p shells, and the d shells of Ga to Br and In to I, are correlated in these valence bases with no counterpoise correction, which overbinds their saddles and complexes (by up to 26 kJ/mol, or 39%, in a few tests in MP2).", "thermal_terms": "Ideal gases at 1 bar, of rigid rotors with unscaled harmonic vibrations, each in one conformer. The entropy of modes under about 100 cm⁻¹ is damped by Grimme's formula. All the methods share these terms.", "rates": "Transition-state theory from the free reactants over each saddle, with Eckart's tunnelling. That is in series with their meeting, as hard spheres 5 Å across, and with the products' parting, by detailed balance with such a meeting (or for a single product, with its falling apart at kT/h). They're forward rates, in the limit of high pressure, with any complex in a steady state. An error of 10 kJ/mol changes one eightfold at 300 °C. The shared entropies' error can be tenfold too, and isn't in the spread."}, "known_errors": ["Against measurements on small molecules, ωB97M-V missed three of our five marks. Its reaction enthalpies are off by 7 kJ/mol on average (8%) in 27 cases with no transition metal, which passed, and by 20 (24%) in 14 with one, which missed. Its 16 rates of abstraction are off threefold on average, which passed. Its 12 other rates are off twentyfold, and their changes between like cases by 106%, which missed. The worst are its only two of transition metals: Ti(NMe2)4 with NH3 is ten million times too slow, for no known reason, and Fe(CO)4 with H2, which changes spin, 20,000 times too fast. Its 20 activation energies are off by 7 kJ/mol (42%), which missed. In that order CCSD(T), which lacks that Ti case, is off by 6%, 16%, elevenfold, eightfold and 21%. Four more cases have no calculated rate. Nearly all the rates are of silanes and germanes, and none is of Mo, W, Ru, Rh or Ir, nor of an exchange between centres, a silylation, an addition to an oxo or a transfer of O.", "In 47 random cases with a rate, most of them small, a separate search from other random starts gave one over ten times higher in 1 (2%), by 300,000 times, and over ten times lower in 2.", "DFT refines only the potential's lowest saddle for a stage, unless that fails. "], "molecules": {"SiH2I2": {"spin": "singlet", "reacting_bonds": ["Si–I 2.41 Å, order 1.18"], "charges_e": ["Si +0.24"], "dipole_D": 0.84, "symmetry_number": 2}, "Si(CH3)3(N(CH3)2)": {"spin": "singlet", "reacting_bonds": ["Si–N 1.74 Å, order 1.07"], "charges_e": ["Si +0.41"], "dipole_D": 0.31, "symmetry_number": 1}, "SiH2IN(CH3)2": {"spin": "singlet", "reacting_bonds": ["Si–N 1.70 Å, order 1.20"], "charges_e": ["Si +0.32"], "dipole_D": 2.3, "symmetry_number": 1}, "SiI(CH3)3": {"spin": "singlet", "reacting_bonds": ["Si–I 2.45 Å, order 1.06"], "charges_e": ["Si +0.35"], "dipole_D": 2.63, "symmetry_number": 3}}, "reaction_enthalpy_at_298_K_kJ_mol": {"ωB97M-V": -35.6, "PW6B95-D3(BJ)": -34.6, "PBE0-D3(BJ)": -36.3, "r²SCAN-D4": -36.0, "CCSD(T)": -36.6, "range": "2.0 kJ/mol, 6% of their mean size", "signs": "agree"}, "of_which_zero_point_kJ_mol": 2.6, "reaction_entropy_at_298_K_J_mol_K": -5.0, "ωB97M-V_reaction_free_energy_at_1_bar_kJ_mol": {"100 °C": -33.8, "200 °C": -33.5, "300 °C": -33.2, "400 °C": -32.8}, "paths": [{"whole_spin": "singlet", "tries": 152, "path": "The lowest found. A lower one may exist.", "stages": [{"imaginary_mode_cm-1": "112i", "enthalpy_over_the_free_reactants_at_298_K_kJ_mol": {"ωB97M-V": 86.5, "PW6B95-D3(BJ)": 80.5, "PBE0-D3(BJ)": 82.4, "r²SCAN-D4": 92.9, "range": "12.4 kJ/mol, 14% of their mean size", "signs": "agree"}, "of_which_zero_point_kJ_mol": 14.5, "entropy_at_298_K_J_mol_K": -222.7, "parting": ["Si–I 2.80 Å, order 0.52", "Si–N 2.07 Å, order 0.60"], "forming": ["Si–N 1.84 Å, order 0.81", "Si–I 2.84 Å, order 0.53"], "charge_on_the_first_reactants_atoms_e": -0.2, "structure_Å": "I 0.00 0.00 0.00; Si 2.35 0.97 1.17; H 1.56 0.72 2.37; H 3.03 -0.01 0.31; I 4.37 1.71 2.51; C 1.11 3.33 1.21; H 0.91 4.32 0.78; H 1.67 3.45 2.15; H 0.16 2.82 1.41; N 1.90 2.51 0.25; C 3.14 3.23 -0.16; H 3.90 2.51 -0.49; H 3.55 3.80 0.68; H 2.92 3.91 -0.99; Si 0.81 2.27 -1.50; C 0.60 4.15 -1.71; H 0.61 4.31 -2.80; H -0.41 4.43 -1.38; H 1.30 4.87 -1.28; C -0.82 1.86 -2.39; H -0.89 2.50 -3.29; H -1.69 2.07 -1.75; H -0.86 0.81 -2.69; C 2.20 1.52 -2.51; H 2.88 2.28 -2.91; H 1.76 0.97 -3.35; H 2.80 0.80 -1.93"}]}], "rates": {"°C": [100, 200, 300, 400], "log10_rate_constant_cm3_per_molecule_and_s": {"ωB97M-V": [-30.2, -27.4, -25.6, -24.3], "PW6B95-D3(BJ)": [-29.3, -26.7, -25.0, -23.8], "PBE0-D3(BJ)": [-29.6, -26.9, -25.2, -23.9], "r²SCAN-D4": [-31.0, -28.1, -26.1, -24.7], "range": [1.7, 1.4, 1.1, 0.9]}, "ωB97M-V_log10_chance_per_collision": [-20.5, -17.8, -16.0, -14.8], "ωB97M-V_limited_at_300_°C_by": "a saddle", "ωB97M-V_tunnelling_factor_at_the_highest_saddle": [1.0, 1.0, 1.0, 1.0]}, "run_times": ["search over shapes, conformers and spins, with the learned potential OrbMol-v2, 4 runs (5 to 22 atoms): 13 to 74 s each on 4 vCPUs (AMD EPYC).", "ωB97X-D3(BJ) relaxations and vibrations, and single points in four functionals, in PySCF (5 atoms): 118 s on 4 vCPUs (AMD EPYC).", "ωB97X-D3(BJ) relaxations and vibrations, and single points in four functionals, in PySCF, 3 runs (13 to 22 atoms): 281 to 660 s each on 8 vCPUs (AMD EPYC).", "search for a reaction's path, with the learned potential OrbMol-v2, 2 runs (27 atoms): 1,088 to 1,449 s each on 16 vCPUs (AMD EPYC).", "ωB97X-D3(BJ) saddle search and vibrations, and single points in four functionals, in PySCF (27 atoms): 3,324 s on 16 vCPUs (Intel Xeon).", "CCSD(T) in a triple-zeta basis, and MP2 in that and a quadruple-zeta one, in PySCF (5 atoms): 122 s on 8 vCPUs (AMD EPYC).", "CCSD(T) in a triple-zeta basis, and MP2 in that and a quadruple-zeta one, in PySCF (22 atoms): 2,165 s on 32 vCPUs (AMD EPYC).", "CCSD(T) in a triple-zeta basis, and MP2 in that and a quadruple-zeta one, in PySCF, 2 runs (13 to 14 atoms): 568 to 914 s each on 16 vCPUs (AMD EPYC, Intel Xeon)."]}